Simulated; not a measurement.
{"series": "Thermal ALD on Ir(111) with Zn(C2H5)2", "what_changes": "the metal's precursor", "about": "These values are gathered from the members' own records, and the series may have further members that aren't given here. A pair of members is compared in the methods that have both. The methods disagree on it if two put it in opposite orders, each by more than any stated margin, and it's otherwise too close to tell if one is within that margin. Signs are counted likewise. A percentage is null where the mean size is within the margin. Agreement between methods doesn't show that they're right.", "quantities": [{"quantity": "the lowest temperature at which the film grows, limited or not, in K", "methods_and_checks": ["Our own mean-field simulations of thermal ALD on one face of the film, every 25 °C from 50 to 650 °C, with rate constants from plane-wave DFT: rev-vdW-DF2's structures and vibrations, and each functional's single points. Doses are 10 Pa of the precursor for 2 s and 100 Pa of each co-reactant for 10 s. optB88-vdW is close kin to rev-vdW-DF2, and RPBE has no dispersion, which can give a molecule a false barrier to landing. The model has only the film's own surface and buries free carbon only where a quantity says so, so it can miss the decomposition that ends a real window. It assumes that by-products never return, so that an uphill cycle can run, that a dose of Si or B limits itself, and that just one layer of a compound film can react in a cycle, and mixes freely. It also assumes that H and a co-reactant's own species don't crowd the precursor's, though in DFT's layers they do. Many windows rest on that, so a note gives rev-vdW-DF2's value with shared crowding where it differs. Each cycle has its own list of steps, whose choice can change a carbon-bearing precursor's growth hundreds of times, and decide whether there is any. A full layer can jam, since a step's products need their whole size in it, which can give a false lack of growth. Growth can be very sensitive to those sizes: making one residue 7% smaller cut one cycle's a hundredfold, and giving fragments that differ only in H their own sizes, in place of one, moved some onsets by over 200 K, in several functionals alike. Growth counts as the film's where it's near its composition, the precursor doesn't go on depositing with its residues, and no one foreign solid stays favoured, with over one atom a nm² of its foreign elements on the face, through all the doses (in unlimited growth, the precursor's) of the last cycle, or of most of the last ones where they swing. One usually is after some dose, so a real film may be impure. Growth doesn't count as self-limited where a longer dose of the precursor, or of a co-reactant with Al or Zn, was found to raise the deposit steeply, to several layers. All four functionals put every checked deposition from a halide, a carbonyl or RuO4 too far uphill, by about half of its enthalpy's mean size, so a lack of growth, or etching, may be false even where they agree. This model missed our pass mark against published processes (70% of each outcome right, and temperatures within 50 K, better than guessing their median and 75% in order). So did an earlier version, whose cases guided its changes. It ran at its own doses, on flat faces, and is fitted to no case, but wasn't built blind to any. Growth counted, self-limited or not, at any temperature that the paper tried, unless one foreign solid stayed favoured. The figures are rev-vdW-DF2's. Its new cases are too few for a pass. Of 6 processes that grew the metal, it grew it in 3, but all of those are just old cases with one more dose. In 6 that grew an oxide or a nitride, it grew no metal, but nothing else either. For 7 precursors, its temperatures of decomposition were a mean 219 K from the published ones (42% of the absolute temperature; +162 K with its sign), or 120 K (23%; +40 K) if their carbon can become graphite, against 85 K for guessing their median. Many of the published ones are only upper bounds, and one is disputed. On the old cases, which are no test of the changes, it grew the metal in 19 of the 24 that did (RPBE in 4, and rev-vdW-DF2 in 2 if every adsorbate crowds every other), and wrongly in 3 of the 11 that didn't. It was off by 78 K (16%; +58 K) in 18 lowest reported temperatures of growth, against 47 K for guessing, and by 267 K (50%; +255 K) in 8 of decomposition, or 126 K (24%; +37 K) with graphite, against 86 K. Temperatures outside 50 to 650 °C count as those ends, and without graphite 9 of the 15 precursors didn't decompose below 650 °C. Most of the processes that grew the metal burn the ligands of Ru, Rh or Ir, and none confirms the model's growth from a chloride, or of a silicide or an aluminide. The model also missed our pass mark on published processes for Co, Cu, Ni, Pt, W and four nitrides, with no silicide or aluminide among them. They were listed beforehand, but the model was then changed after runs on closely related cycles, and a few weren't calculated. In rev-vdW-DF2 it grew the metal in 13 of 15 that did (7 if every adsorbate crowds every other, and 4 in RPBE), though two of those were only a Cu precursor's own decomposition. The count stayed at 13 until more of nitrogen's steps were added, which made it 14, but that came after these results had been seen, so the gain is no test. It grew the metal in just 2 of 12 more that had been set aside as poorer tests. It grew a conducting nitride in 2 of 10 that did, and only from 450 °C. Of 28 that gave an oxide, another nitride or nothing, it wrongly grew the conductor in 11 (4 with that crowding), and nothing in 14. With O₂ or O₃ as the only co-reactant, all 12 processes of Co, Cu, Ni and W really gave oxides, but it gave the metal in 7. It was off by a mean 122 K (23% of the absolute temperature; +89 K with its sign) in 11 lowest reported temperatures of growth, most of all on the nitrides, against 79 K for guessing their median. In 11 temperatures of decomposition, many only bounds and none on Cu or Ni, it was off by 264 K (51%; +264 K), or 135 K (26%; +84 K) with graphite, against 66 K. Those figures count as 650 °C the 2 that didn't grow below that, and the 7 that didn't decompose (1 with graphite)."], "members": [{"member": "Ir(C2H4)2(acac)", "note": "None up to 923 K in rev-vdW-DF2, r²SCAN+rVV10, optB88-vdW and RPBE. The cycles already deposit from 623 K in rev-vdW-DF2 (solid C), 923 K in r²SCAN+rVV10 (solid C) and 573 K in optB88-vdW (solid C), and only the favouring of that solid keeps this from counting. How much of it would form wasn't calculated. The precursor's carbon has no sink in the model's main runs, so any that stays shuts the face, and limits the growth by assumption. A lack of deposition by the precursor alone, or a window's upper end, is therefore no sign that it's stable. In the other limit, if its carbon can also become graphite with no barrier, which may be too easy, the precursor alone first goes on depositing at 150 °C in rev-vdW-DF2. Only bare C atoms and chains become graphite, so any other fragments can jam the face, and delay that by over 100 K. Zn leaves as fast as its vapour pressure in the model allows at 200 to 650 °C in r²SCAN+rVV10. That rate is an upper bound, and the pressure can be several powers of ten off, so any etching, onset or end of growth there is unsure."}, {"member": "Ir(Me-amd)(CO)2", "note": "None up to 923 K in rev-vdW-DF2, r²SCAN+rVV10, optB88-vdW and RPBE. The cycles already deposit from 523 K in rev-vdW-DF2 (solid C), 923 K in r²SCAN+rVV10 (solid C) and 498 K in optB88-vdW (solid C), and only the favouring of that solid keeps this from counting. How much of it would form wasn't calculated. The precursor's carbon has no sink in the model's main runs, so any that stays shuts the face, and limits the growth by assumption. A lack of deposition by the precursor alone, or a window's upper end, is therefore no sign that it's stable. In the other limit, if its carbon can also become graphite with no barrier, which may be too easy, the precursor alone first goes on depositing at 175 °C in rev-vdW-DF2. Only bare C atoms and chains become graphite, so any other fragments can jam the face, and delay that by over 100 K. Zn leaves as fast as its vapour pressure in the model allows at 50 °C in rev-vdW-DF2; 200 to 650 °C in r²SCAN+rVV10. That rate is an upper bound, and the pressure can be several powers of ten off, so any etching, onset or end of growth there is unsure."}, {"member": "Ir(acac)(CO)2", "note": "None up to 923 K in rev-vdW-DF2, r²SCAN+rVV10, optB88-vdW and RPBE. The cycles already deposit from 548 K in rev-vdW-DF2 (solid C), 923 K in r²SCAN+rVV10 (solid C) and 548 K in optB88-vdW (solid C), and only the favouring of that solid keeps this from counting. How much of it would form wasn't calculated. The precursor's carbon has no sink in the model's main runs, so any that stays shuts the face, and limits the growth by assumption. A lack of deposition by the precursor alone, or a window's upper end, is therefore no sign that it's stable. In the other limit, if its carbon can also become graphite with no barrier, which may be too easy, the precursor alone first goes on depositing at 175 °C in rev-vdW-DF2. Only bare C atoms and chains become graphite, so any other fragments can jam the face, and delay that by over 100 K. Zn leaves as fast as its vapour pressure in the model allows at 50 °C in rev-vdW-DF2; 200 to 650 °C in r²SCAN+rVV10. That rate is an upper bound, and the pressure can be several powers of ten off, so any etching, onset or end of growth there is unsure."}, {"member": "Ir(acac)3", "note": "None up to 923 K in rev-vdW-DF2, r²SCAN+rVV10, optB88-vdW and RPBE. The precursor's carbon has no sink in the model's main runs, so any that stays shuts the face, and limits the growth by assumption. A lack of deposition by the precursor alone, or a window's upper end, is therefore no sign that it's stable. In the other limit, if its carbon can also become graphite with no barrier, which may be too easy, the precursor alone first goes on depositing at 225 °C in rev-vdW-DF2. Only bare C atoms and chains become graphite, so any other fragments can jam the face, and delay that by over 100 K. Zn leaves as fast as its vapour pressure in the model allows at 200 to 650 °C in r²SCAN+rVV10. That rate is an upper bound, and the pressure can be several powers of ten off, so any etching, onset or end of growth there is unsure."}, {"member": "Ir(hfac)(CO)2", "note": "None up to 923 K in rev-vdW-DF2, r²SCAN+rVV10, optB88-vdW and RPBE. The cycles already deposit from 598 K in rev-vdW-DF2 (solid C), 923 K in r²SCAN+rVV10 (solid C) and 548 K in optB88-vdW (solid C), and only the favouring of that solid keeps this from counting. How much of it would form wasn't calculated. The precursor's carbon has no sink in the model's main runs, so any that stays shuts the face, and limits the growth by assumption. A lack of deposition by the precursor alone, or a window's upper end, is therefore no sign that it's stable. In the other limit, if its carbon can also become graphite with no barrier, which may be too easy, the precursor alone still stops up to 650 °C in rev-vdW-DF2. Other residues, or fragments that don't reach bare C, can still shut the face, so that is no sign of stability either. Zn leaves as fast as its vapour pressure in the model allows at 50 °C in rev-vdW-DF2; 200 to 650 °C in r²SCAN+rVV10. That rate is an upper bound, and the pressure can be several powers of ten off, so any etching, onset or end of growth there is unsure."}, {"member": "IrCl(CO)3", "note": "None up to 923 K in rev-vdW-DF2 and r²SCAN+rVV10. With shared crowding, 573 K. The cycles already deposit from 398 K in rev-vdW-DF2 (solid C), 923 K in r²SCAN+rVV10 (solid C), 373 K in optB88-vdW (solid C) and 348 K in RPBE (solid C), and only the favouring of that solid keeps this from counting. How much of it would form wasn't calculated. The precursor's carbon has no sink in the model's main runs, so any that stays shuts the face, and limits the growth by assumption. A lack of deposition by the precursor alone, or a window's upper end, is therefore no sign that it's stable. In the other limit, if its carbon can also become graphite with no barrier, which may be too easy, the precursor alone first goes on depositing at 200 °C in rev-vdW-DF2. Only bare C atoms and chains become graphite, so any other fragments can jam the face, and delay that by over 100 K. IrCl3 (which is assumed to be as volatile as IrI3) or Zn or ZnCl2 leaves as fast as its vapour pressure in the model allows at 50 and 525 to 625 °C in rev-vdW-DF2; 175 to 650 °C in r²SCAN+rVV10; 550 to 650 °C in optB88-vdW. That rate is an upper bound, and the pressure can be several powers of ten off, so any etching, onset or end of growth there is unsure. At 200 to 225 °C in rev-vdW-DF2; 200 to 225 °C in optB88-vdW growth counts as unlimited only because it's over 30 atoms a nm². It may be saturated, since one layer of Zn can reduce about 45 of a monohalide. ", "optB88-vdW": 498.0, "RPBE": 473.0}, {"member": "IrCl3", "note": "None up to 923 K in r²SCAN+rVV10. The cycles already deposit from 373 K in rev-vdW-DF2 (solid C), 923 K in r²SCAN+rVV10 (solid C) and 373 K in optB88-vdW (solid C), and only the favouring of that solid keeps this from counting. How much of it would form wasn't calculated. At 225 °C rev-vdW-DF2 favours solid C after Zn(C2H5)2, by 1.12 eV an atom. The model keeps such atoms on top, for another dose to remove, so a real film may be less pure, or that solid. Zn or ZnCl2 leaves as fast as its vapour pressure in the model allows at 150 to 650 °C in r²SCAN+rVV10. That rate is an upper bound, and the pressure can be several powers of ten off, so any etching, onset or end of growth there is unsure. In rev-vdW-DF2, if it is as volatile as IrI3, IrCl3's dose is over 10,000 times its vapour pressure at 50 to 600 °C, so it would probably just condense there. The model doesn't let it, so any growth there may be false. Whether the film grows up to 400 °C in rev-vdW-DF2 is reversed if a metal atom can join or leave the film with one halogen, as at a kink.", "rev-vdW-DF2": 473.0, "optB88-vdW": 523.0, "RPBE": 473.0}, {"member": "IrF6", "note": "None up to 923 K in rev-vdW-DF2, r²SCAN+rVV10, optB88-vdW and RPBE. The cycles already deposit from 848 K in rev-vdW-DF2 (solid C), 923 K in r²SCAN+rVV10 (solid C) and 798 K in optB88-vdW (solid C), and only the favouring of that solid keeps this from counting. How much of it would form wasn't calculated. Zn or ZnF2 leaves as fast as its vapour pressure in the model allows at 275 to 350 °C in rev-vdW-DF2; 200 and 425 to 650 °C in r²SCAN+rVV10; 300 to 350 °C in optB88-vdW. That rate is an upper bound, and the pressure can be several powers of ten off, so any etching, onset or end of growth there is unsure. Up to 400 °C the film is etched as IrF4 in only some functionals (375 to 400 °C in RPBE), so that may be their error."}], "agreement": {"all methods but RPBE": {"on_each_member's_sign": {"agree": 1, "disagree": 0}, "on_each_pair's_order": {"agree": 0, "disagree": 0}}, "all methods": {"on_each_member's_sign": {"agree": 2, "disagree": 0}, "on_each_pair's_order": {"agree": 0, "disagree": 0, "too_close_to_tell": 1}}, "RPBE against optB88-vdW": {"on_each_member's_sign": {"agree": 2, "disagree": 0}, "on_each_pair's_order": {"agree": 0, "disagree": 0, "too_close_to_tell": 1}, "mean_difference": -37.5, "mean_absolute_difference_as_percent_of_the_mean_size": 7.3, "mean_absolute_difference_in_changes_between_members_as_percent_of_their_mean_size": null}}}, {"quantity": "the lowest temperature at which the precursor by itself goes on depositing its metal, or a carbide, nitride, oxide or phosphide of it, in K", "methods_and_checks": ["Our own mean-field simulations of thermal ALD on one face of the film, every 25 °C from 50 to 650 °C, with rate constants from plane-wave DFT: rev-vdW-DF2's structures and vibrations, and each functional's single points. Doses are 10 Pa of the precursor for 2 s and 100 Pa of each co-reactant for 10 s. optB88-vdW is close kin to rev-vdW-DF2, and RPBE has no dispersion, which can give a molecule a false barrier to landing. The model has only the film's own surface and buries free carbon only where a quantity says so, so it can miss the decomposition that ends a real window. It assumes that by-products never return, so that an uphill cycle can run, that a dose of Si or B limits itself, and that just one layer of a compound film can react in a cycle, and mixes freely. It also assumes that H and a co-reactant's own species don't crowd the precursor's, though in DFT's layers they do. Many windows rest on that, so a note gives rev-vdW-DF2's value with shared crowding where it differs. Each cycle has its own list of steps, whose choice can change a carbon-bearing precursor's growth hundreds of times, and decide whether there is any. A full layer can jam, since a step's products need their whole size in it, which can give a false lack of growth. Growth can be very sensitive to those sizes: making one residue 7% smaller cut one cycle's a hundredfold, and giving fragments that differ only in H their own sizes, in place of one, moved some onsets by over 200 K, in several functionals alike. Growth counts as the film's where it's near its composition, the precursor doesn't go on depositing with its residues, and no one foreign solid stays favoured, with over one atom a nm² of its foreign elements on the face, through all the doses (in unlimited growth, the precursor's) of the last cycle, or of most of the last ones where they swing. One usually is after some dose, so a real film may be impure. Growth doesn't count as self-limited where a longer dose of the precursor, or of a co-reactant with Al or Zn, was found to raise the deposit steeply, to several layers. All four functionals put every checked deposition from a halide, a carbonyl or RuO4 too far uphill, by about half of its enthalpy's mean size, so a lack of growth, or etching, may be false even where they agree. This model missed our pass mark against published processes (70% of each outcome right, and temperatures within 50 K, better than guessing their median and 75% in order). So did an earlier version, whose cases guided its changes. It ran at its own doses, on flat faces, and is fitted to no case, but wasn't built blind to any. Growth counted, self-limited or not, at any temperature that the paper tried, unless one foreign solid stayed favoured. The figures are rev-vdW-DF2's. Its new cases are too few for a pass. Of 6 processes that grew the metal, it grew it in 3, but all of those are just old cases with one more dose. In 6 that grew an oxide or a nitride, it grew no metal, but nothing else either. For 7 precursors, its temperatures of decomposition were a mean 219 K from the published ones (42% of the absolute temperature; +162 K with its sign), or 120 K (23%; +40 K) if their carbon can become graphite, against 85 K for guessing their median. Many of the published ones are only upper bounds, and one is disputed. On the old cases, which are no test of the changes, it grew the metal in 19 of the 24 that did (RPBE in 4, and rev-vdW-DF2 in 2 if every adsorbate crowds every other), and wrongly in 3 of the 11 that didn't. It was off by 78 K (16%; +58 K) in 18 lowest reported temperatures of growth, against 47 K for guessing, and by 267 K (50%; +255 K) in 8 of decomposition, or 126 K (24%; +37 K) with graphite, against 86 K. Temperatures outside 50 to 650 °C count as those ends, and without graphite 9 of the 15 precursors didn't decompose below 650 °C. Most of the processes that grew the metal burn the ligands of Ru, Rh or Ir, and none confirms the model's growth from a chloride, or of a silicide or an aluminide. The model also missed our pass mark on published processes for Co, Cu, Ni, Pt, W and four nitrides, with no silicide or aluminide among them. They were listed beforehand, but the model was then changed after runs on closely related cycles, and a few weren't calculated. In rev-vdW-DF2 it grew the metal in 13 of 15 that did (7 if every adsorbate crowds every other, and 4 in RPBE), though two of those were only a Cu precursor's own decomposition. The count stayed at 13 until more of nitrogen's steps were added, which made it 14, but that came after these results had been seen, so the gain is no test. It grew the metal in just 2 of 12 more that had been set aside as poorer tests. It grew a conducting nitride in 2 of 10 that did, and only from 450 °C. Of 28 that gave an oxide, another nitride or nothing, it wrongly grew the conductor in 11 (4 with that crowding), and nothing in 14. With O₂ or O₃ as the only co-reactant, all 12 processes of Co, Cu, Ni and W really gave oxides, but it gave the metal in 7. It was off by a mean 122 K (23% of the absolute temperature; +89 K with its sign) in 11 lowest reported temperatures of growth, most of all on the nitrides, against 79 K for guessing their median. In 11 temperatures of decomposition, many only bounds and none on Cu or Ni, it was off by 264 K (51%; +264 K), or 135 K (26%; +84 K) with graphite, against 66 K. Those figures count as 650 °C the 2 that didn't grow below that, and the 7 that didn't decompose (1 with graphite)."], "members": [{"member": "Ir(C2H4)2(acac)", "note": "No temperature can be given in RPBE. The precursor's carbon has no sink in the model's main runs, so any that stays shuts the face, and limits the growth by assumption. A lack of deposition by the precursor alone, or a window's upper end, is therefore no sign that it's stable. In the other limit, if its carbon can also become graphite with no barrier, which may be too easy, the precursor alone first goes on depositing at 150 °C in rev-vdW-DF2. Only bare C atoms and chains become graphite, so any other fragments can jam the face, and delay that by over 100 K.", "rev-vdW-DF2": 623.0, "r²SCAN+rVV10": 648.0, "optB88-vdW": 598.0}, {"member": "Ir(Me-amd)(CO)2", "note": "With shared crowding, 398 K. The precursor's carbon has no sink in the model's main runs, so any that stays shuts the face, and limits the growth by assumption. A lack of deposition by the precursor alone, or a window's upper end, is therefore no sign that it's stable. In the other limit, if its carbon can also become graphite with no barrier, which may be too easy, the precursor alone first goes on depositing at 175 °C in rev-vdW-DF2. Only bare C atoms and chains become graphite, so any other fragments can jam the face, and delay that by over 100 K.", "rev-vdW-DF2": 523.0, "r²SCAN+rVV10": 548.0, "optB88-vdW": 448.0, "RPBE": 473.0}, {"member": "Ir(acac)(CO)2", "note": "No temperature can be given in RPBE. The precursor's carbon has no sink in the model's main runs, so any that stays shuts the face, and limits the growth by assumption. A lack of deposition by the precursor alone, or a window's upper end, is therefore no sign that it's stable. In the other limit, if its carbon can also become graphite with no barrier, which may be too easy, the precursor alone first goes on depositing at 175 °C in rev-vdW-DF2. Only bare C atoms and chains become graphite, so any other fragments can jam the face, and delay that by over 100 K.", "rev-vdW-DF2": 573.0, "r²SCAN+rVV10": 598.0, "optB88-vdW": 573.0}, {"member": "Ir(acac)3", "note": "No temperature can be given in rev-vdW-DF2, r²SCAN+rVV10, optB88-vdW and RPBE. The precursor's carbon has no sink in the model's main runs, so any that stays shuts the face, and limits the growth by assumption. A lack of deposition by the precursor alone, or a window's upper end, is therefore no sign that it's stable. In the other limit, if its carbon can also become graphite with no barrier, which may be too easy, the precursor alone first goes on depositing at 225 °C in rev-vdW-DF2. Only bare C atoms and chains become graphite, so any other fragments can jam the face, and delay that by over 100 K."}, {"member": "Ir(hfac)(CO)2", "note": "No temperature can be given in rev-vdW-DF2, r²SCAN+rVV10, optB88-vdW and RPBE. The precursor's carbon has no sink in the model's main runs, so any that stays shuts the face, and limits the growth by assumption. A lack of deposition by the precursor alone, or a window's upper end, is therefore no sign that it's stable. In the other limit, if its carbon can also become graphite with no barrier, which may be too easy, the precursor alone still stops up to 650 °C in rev-vdW-DF2. Other residues, or fragments that don't reach bare C, can still shut the face, so that is no sign of stability either."}, {"member": "IrCl(CO)3", "note": "The precursor's carbon has no sink in the model's main runs, so any that stays shuts the face, and limits the growth by assumption. A lack of deposition by the precursor alone, or a window's upper end, is therefore no sign that it's stable. In the other limit, if its carbon can also become graphite with no barrier, which may be too easy, the precursor alone first goes on depositing at 200 °C in rev-vdW-DF2. Only bare C atoms and chains become graphite, so any other fragments can jam the face, and delay that by over 100 K. IrCl3 (which is assumed to be as volatile as IrI3) leaves as fast as its vapour pressure in the model allows at 525 to 600 °C in rev-vdW-DF2; 575 to 650 °C in r²SCAN+rVV10; 550 to 650 °C in optB88-vdW. That rate is an upper bound, and the pressure can be several powers of ten off, so any etching, onset or end of growth there is unsure.", "rev-vdW-DF2": 473.0, "r²SCAN+rVV10": 523.0, "optB88-vdW": 498.0, "RPBE": 498.0}, {"member": "IrCl3", "note": "In rev-vdW-DF2, if it is as volatile as IrI3, IrCl3's dose is over 10,000 times its vapour pressure at 50 to 600 °C, so it would probably just condense there. The model doesn't let it, so any growth there may be false.", "rev-vdW-DF2": 498.0, "r²SCAN+rVV10": 548.0, "optB88-vdW": 498.0, "RPBE": 498.0}, {"member": "IrF6", "note": "None up to 923 K in rev-vdW-DF2, r²SCAN+rVV10, optB88-vdW and RPBE."}], "agreement": {"all methods but RPBE": {"on_each_member's_sign": {"agree": 5, "disagree": 0}, "on_each_pair's_order": {"agree": 6, "disagree": 1, "too_close_to_tell": 3}}, "all methods": {"on_each_member's_sign": {"agree": 5, "disagree": 0}, "on_each_pair's_order": {"agree": 6, "disagree": 1, "too_close_to_tell": 3}}, "r²SCAN+rVV10 against rev-vdW-DF2": {"on_each_member's_sign": {"agree": 5, "disagree": 0}, "on_each_pair's_order": {"agree": 7, "disagree": 0, "too_close_to_tell": 3}, "mean_difference": 35.0, "mean_absolute_difference_as_percent_of_the_mean_size": 6.5, "mean_absolute_difference_in_changes_between_members_as_percent_of_their_mean_size": 20.0}, "optB88-vdW against rev-vdW-DF2": {"on_each_member's_sign": {"agree": 5, "disagree": 0}, "on_each_pair's_order": {"agree": 6, "disagree": 1, "too_close_to_tell": 3}, "mean_difference": -15.0, "mean_absolute_difference_as_percent_of_the_mean_size": 4.6, "mean_absolute_difference_in_changes_between_members_as_percent_of_their_mean_size": 60.0}, "RPBE against rev-vdW-DF2": {"on_each_member's_sign": {"agree": 3, "disagree": 0}, "on_each_pair's_order": {"agree": 0, "disagree": 0, "too_close_to_tell": 3}, "mean_difference": -8.33, "mean_absolute_difference_as_percent_of_the_mean_size": 5.0, "mean_absolute_difference_in_changes_between_members_as_percent_of_their_mean_size": 150.0}}}, {"quantity": "the lowest temperature at which one dose of the precursor by itself leaves a C atom a nm² in broken ligands, in K", "methods_and_checks": ["Our own mean-field simulations of thermal ALD on one face of the film, every 25 °C from 50 to 650 °C, with rate constants from plane-wave DFT: rev-vdW-DF2's structures and vibrations, and each functional's single points. Doses are 10 Pa of the precursor for 2 s and 100 Pa of each co-reactant for 10 s. optB88-vdW is close kin to rev-vdW-DF2, and RPBE has no dispersion, which can give a molecule a false barrier to landing. The model has only the film's own surface and buries free carbon only where a quantity says so, so it can miss the decomposition that ends a real window. It assumes that by-products never return, so that an uphill cycle can run, that a dose of Si or B limits itself, and that just one layer of a compound film can react in a cycle, and mixes freely. It also assumes that H and a co-reactant's own species don't crowd the precursor's, though in DFT's layers they do. Many windows rest on that, so a note gives rev-vdW-DF2's value with shared crowding where it differs. Each cycle has its own list of steps, whose choice can change a carbon-bearing precursor's growth hundreds of times, and decide whether there is any. A full layer can jam, since a step's products need their whole size in it, which can give a false lack of growth. Growth can be very sensitive to those sizes: making one residue 7% smaller cut one cycle's a hundredfold, and giving fragments that differ only in H their own sizes, in place of one, moved some onsets by over 200 K, in several functionals alike. Growth counts as the film's where it's near its composition, the precursor doesn't go on depositing with its residues, and no one foreign solid stays favoured, with over one atom a nm² of its foreign elements on the face, through all the doses (in unlimited growth, the precursor's) of the last cycle, or of most of the last ones where they swing. One usually is after some dose, so a real film may be impure. Growth doesn't count as self-limited where a longer dose of the precursor, or of a co-reactant with Al or Zn, was found to raise the deposit steeply, to several layers. All four functionals put every checked deposition from a halide, a carbonyl or RuO4 too far uphill, by about half of its enthalpy's mean size, so a lack of growth, or etching, may be false even where they agree. This model missed our pass mark against published processes (70% of each outcome right, and temperatures within 50 K, better than guessing their median and 75% in order). So did an earlier version, whose cases guided its changes. It ran at its own doses, on flat faces, and is fitted to no case, but wasn't built blind to any. Growth counted, self-limited or not, at any temperature that the paper tried, unless one foreign solid stayed favoured. The figures are rev-vdW-DF2's. Its new cases are too few for a pass. Of 6 processes that grew the metal, it grew it in 3, but all of those are just old cases with one more dose. In 6 that grew an oxide or a nitride, it grew no metal, but nothing else either. For 7 precursors, its temperatures of decomposition were a mean 219 K from the published ones (42% of the absolute temperature; +162 K with its sign), or 120 K (23%; +40 K) if their carbon can become graphite, against 85 K for guessing their median. Many of the published ones are only upper bounds, and one is disputed. On the old cases, which are no test of the changes, it grew the metal in 19 of the 24 that did (RPBE in 4, and rev-vdW-DF2 in 2 if every adsorbate crowds every other), and wrongly in 3 of the 11 that didn't. It was off by 78 K (16%; +58 K) in 18 lowest reported temperatures of growth, against 47 K for guessing, and by 267 K (50%; +255 K) in 8 of decomposition, or 126 K (24%; +37 K) with graphite, against 86 K. Temperatures outside 50 to 650 °C count as those ends, and without graphite 9 of the 15 precursors didn't decompose below 650 °C. Most of the processes that grew the metal burn the ligands of Ru, Rh or Ir, and none confirms the model's growth from a chloride, or of a silicide or an aluminide. The model also missed our pass mark on published processes for Co, Cu, Ni, Pt, W and four nitrides, with no silicide or aluminide among them. They were listed beforehand, but the model was then changed after runs on closely related cycles, and a few weren't calculated. In rev-vdW-DF2 it grew the metal in 13 of 15 that did (7 if every adsorbate crowds every other, and 4 in RPBE), though two of those were only a Cu precursor's own decomposition. The count stayed at 13 until more of nitrogen's steps were added, which made it 14, but that came after these results had been seen, so the gain is no test. It grew the metal in just 2 of 12 more that had been set aside as poorer tests. It grew a conducting nitride in 2 of 10 that did, and only from 450 °C. Of 28 that gave an oxide, another nitride or nothing, it wrongly grew the conductor in 11 (4 with that crowding), and nothing in 14. With O₂ or O₃ as the only co-reactant, all 12 processes of Co, Cu, Ni and W really gave oxides, but it gave the metal in 7. It was off by a mean 122 K (23% of the absolute temperature; +89 K with its sign) in 11 lowest reported temperatures of growth, most of all on the nitrides, against 79 K for guessing their median. In 11 temperatures of decomposition, many only bounds and none on Cu or Ni, it was off by 264 K (51%; +264 K), or 135 K (26%; +84 K) with graphite, against 66 K. Those figures count as 650 °C the 2 that didn't grow below that, and the 7 that didn't decompose (1 with graphite)."], "members": [{"member": "Ir(C2H4)2(acac)", "note": "None up to 923 K in RPBE. Perhaps lower in rev-vdW-DF2, r²SCAN+rVV10 and optB88-vdW. The precursor's carbon has no sink in the model's main runs, so any that stays shuts the face, and limits the growth by assumption. A lack of deposition by the precursor alone, or a window's upper end, is therefore no sign that it's stable. In the other limit, if its carbon can also become graphite with no barrier, which may be too easy, the precursor alone first goes on depositing at 150 °C in rev-vdW-DF2. Only bare C atoms and chains become graphite, so any other fragments can jam the face, and delay that by over 100 K.", "rev-vdW-DF2": 323.0, "r²SCAN+rVV10": 323.0, "optB88-vdW": 323.0}, {"member": "Ir(Me-amd)(CO)2", "note": "Perhaps lower in rev-vdW-DF2, r²SCAN+rVV10 and optB88-vdW. The precursor's carbon has no sink in the model's main runs, so any that stays shuts the face, and limits the growth by assumption. A lack of deposition by the precursor alone, or a window's upper end, is therefore no sign that it's stable. In the other limit, if its carbon can also become graphite with no barrier, which may be too easy, the precursor alone first goes on depositing at 175 °C in rev-vdW-DF2. Only bare C atoms and chains become graphite, so any other fragments can jam the face, and delay that by over 100 K.", "rev-vdW-DF2": 323.0, "r²SCAN+rVV10": 323.0, "optB88-vdW": 323.0, "RPBE": 448.0}, {"member": "Ir(acac)(CO)2", "note": "None up to 923 K in RPBE. Perhaps lower in rev-vdW-DF2, r²SCAN+rVV10 and optB88-vdW. The precursor's carbon has no sink in the model's main runs, so any that stays shuts the face, and limits the growth by assumption. A lack of deposition by the precursor alone, or a window's upper end, is therefore no sign that it's stable. In the other limit, if its carbon can also become graphite with no barrier, which may be too easy, the precursor alone first goes on depositing at 175 °C in rev-vdW-DF2. Only bare C atoms and chains become graphite, so any other fragments can jam the face, and delay that by over 100 K.", "rev-vdW-DF2": 323.0, "r²SCAN+rVV10": 323.0, "optB88-vdW": 323.0}, {"member": "Ir(acac)3", "note": "None up to 923 K in RPBE. Perhaps lower in rev-vdW-DF2, r²SCAN+rVV10 and optB88-vdW. The precursor's carbon has no sink in the model's main runs, so any that stays shuts the face, and limits the growth by assumption. A lack of deposition by the precursor alone, or a window's upper end, is therefore no sign that it's stable. In the other limit, if its carbon can also become graphite with no barrier, which may be too easy, the precursor alone first goes on depositing at 225 °C in rev-vdW-DF2. Only bare C atoms and chains become graphite, so any other fragments can jam the face, and delay that by over 100 K.", "rev-vdW-DF2": 323.0, "r²SCAN+rVV10": 323.0, "optB88-vdW": 323.0}, {"member": "Ir(hfac)(CO)2", "note": "None up to 923 K in RPBE. Perhaps lower in rev-vdW-DF2, r²SCAN+rVV10 and optB88-vdW. The precursor's carbon has no sink in the model's main runs, so any that stays shuts the face, and limits the growth by assumption. A lack of deposition by the precursor alone, or a window's upper end, is therefore no sign that it's stable. In the other limit, if its carbon can also become graphite with no barrier, which may be too easy, the precursor alone still stops up to 650 °C in rev-vdW-DF2. Other residues, or fragments that don't reach bare C, can still shut the face, so that is no sign of stability either.", "rev-vdW-DF2": 323.0, "r²SCAN+rVV10": 323.0, "optB88-vdW": 323.0}, {"member": "IrCl(CO)3", "note": "None up to 923 K in rev-vdW-DF2, r²SCAN+rVV10, optB88-vdW and RPBE. The precursor's carbon has no sink in the model's main runs, so any that stays shuts the face, and limits the growth by assumption. A lack of deposition by the precursor alone, or a window's upper end, is therefore no sign that it's stable. In the other limit, if its carbon can also become graphite with no barrier, which may be too easy, the precursor alone first goes on depositing at 200 °C in rev-vdW-DF2. Only bare C atoms and chains become graphite, so any other fragments can jam the face, and delay that by over 100 K. IrCl3 (which is assumed to be as volatile as IrI3) leaves as fast as its vapour pressure in the model allows at 525 to 600 °C in rev-vdW-DF2; 575 to 650 °C in r²SCAN+rVV10; 550 to 650 °C in optB88-vdW. That rate is an upper bound, and the pressure can be several powers of ten off, so any etching, onset or end of growth there is unsure."}], "agreement": {"all methods but RPBE": {"on_each_member's_sign": {"agree": 5, "disagree": 0}, "on_each_pair's_order": {"agree": 0, "disagree": 0, "too_close_to_tell": 10}}, "all methods": {"on_each_member's_sign": {"agree": 5, "disagree": 0}, "on_each_pair's_order": {"agree": 0, "disagree": 0, "too_close_to_tell": 10}}, "r²SCAN+rVV10 against rev-vdW-DF2": {"on_each_member's_sign": {"agree": 5, "disagree": 0}, "on_each_pair's_order": {"agree": 0, "disagree": 0, "too_close_to_tell": 10}, "mean_difference": 0.0, "mean_absolute_difference_as_percent_of_the_mean_size": 0.0, "mean_absolute_difference_in_changes_between_members_as_percent_of_their_mean_size": null}, "optB88-vdW against rev-vdW-DF2": {"on_each_member's_sign": {"agree": 5, "disagree": 0}, "on_each_pair's_order": {"agree": 0, "disagree": 0, "too_close_to_tell": 10}, "mean_difference": 0.0, "mean_absolute_difference_as_percent_of_the_mean_size": 0.0, "mean_absolute_difference_in_changes_between_members_as_percent_of_their_mean_size": null}}}, {"quantity": "the lowest temperature at which the precursor by itself goes on depositing if its carbon can also become graphite with no barrier, in K", "methods_and_checks": ["Our own mean-field simulations of thermal ALD on one face of the film, every 25 °C from 50 to 650 °C, with rate constants from plane-wave DFT: rev-vdW-DF2's structures and vibrations, and each functional's single points. Doses are 10 Pa of the precursor for 2 s and 100 Pa of each co-reactant for 10 s. optB88-vdW is close kin to rev-vdW-DF2, and RPBE has no dispersion, which can give a molecule a false barrier to landing. The model has only the film's own surface and buries free carbon only where a quantity says so, so it can miss the decomposition that ends a real window. It assumes that by-products never return, so that an uphill cycle can run, that a dose of Si or B limits itself, and that just one layer of a compound film can react in a cycle, and mixes freely. It also assumes that H and a co-reactant's own species don't crowd the precursor's, though in DFT's layers they do. Many windows rest on that, so a note gives rev-vdW-DF2's value with shared crowding where it differs. Each cycle has its own list of steps, whose choice can change a carbon-bearing precursor's growth hundreds of times, and decide whether there is any. A full layer can jam, since a step's products need their whole size in it, which can give a false lack of growth. Growth can be very sensitive to those sizes: making one residue 7% smaller cut one cycle's a hundredfold, and giving fragments that differ only in H their own sizes, in place of one, moved some onsets by over 200 K, in several functionals alike. Growth counts as the film's where it's near its composition, the precursor doesn't go on depositing with its residues, and no one foreign solid stays favoured, with over one atom a nm² of its foreign elements on the face, through all the doses (in unlimited growth, the precursor's) of the last cycle, or of most of the last ones where they swing. One usually is after some dose, so a real film may be impure. Growth doesn't count as self-limited where a longer dose of the precursor, or of a co-reactant with Al or Zn, was found to raise the deposit steeply, to several layers. All four functionals put every checked deposition from a halide, a carbonyl or RuO4 too far uphill, by about half of its enthalpy's mean size, so a lack of growth, or etching, may be false even where they agree. This model missed our pass mark against published processes (70% of each outcome right, and temperatures within 50 K, better than guessing their median and 75% in order). So did an earlier version, whose cases guided its changes. It ran at its own doses, on flat faces, and is fitted to no case, but wasn't built blind to any. Growth counted, self-limited or not, at any temperature that the paper tried, unless one foreign solid stayed favoured. The figures are rev-vdW-DF2's. Its new cases are too few for a pass. Of 6 processes that grew the metal, it grew it in 3, but all of those are just old cases with one more dose. In 6 that grew an oxide or a nitride, it grew no metal, but nothing else either. For 7 precursors, its temperatures of decomposition were a mean 219 K from the published ones (42% of the absolute temperature; +162 K with its sign), or 120 K (23%; +40 K) if their carbon can become graphite, against 85 K for guessing their median. Many of the published ones are only upper bounds, and one is disputed. On the old cases, which are no test of the changes, it grew the metal in 19 of the 24 that did (RPBE in 4, and rev-vdW-DF2 in 2 if every adsorbate crowds every other), and wrongly in 3 of the 11 that didn't. It was off by 78 K (16%; +58 K) in 18 lowest reported temperatures of growth, against 47 K for guessing, and by 267 K (50%; +255 K) in 8 of decomposition, or 126 K (24%; +37 K) with graphite, against 86 K. Temperatures outside 50 to 650 °C count as those ends, and without graphite 9 of the 15 precursors didn't decompose below 650 °C. Most of the processes that grew the metal burn the ligands of Ru, Rh or Ir, and none confirms the model's growth from a chloride, or of a silicide or an aluminide. The model also missed our pass mark on published processes for Co, Cu, Ni, Pt, W and four nitrides, with no silicide or aluminide among them. They were listed beforehand, but the model was then changed after runs on closely related cycles, and a few weren't calculated. In rev-vdW-DF2 it grew the metal in 13 of 15 that did (7 if every adsorbate crowds every other, and 4 in RPBE), though two of those were only a Cu precursor's own decomposition. The count stayed at 13 until more of nitrogen's steps were added, which made it 14, but that came after these results had been seen, so the gain is no test. It grew the metal in just 2 of 12 more that had been set aside as poorer tests. It grew a conducting nitride in 2 of 10 that did, and only from 450 °C. Of 28 that gave an oxide, another nitride or nothing, it wrongly grew the conductor in 11 (4 with that crowding), and nothing in 14. With O₂ or O₃ as the only co-reactant, all 12 processes of Co, Cu, Ni and W really gave oxides, but it gave the metal in 7. It was off by a mean 122 K (23% of the absolute temperature; +89 K with its sign) in 11 lowest reported temperatures of growth, most of all on the nitrides, against 79 K for guessing their median. In 11 temperatures of decomposition, many only bounds and none on Cu or Ni, it was off by 264 K (51%; +264 K), or 135 K (26%; +84 K) with graphite, against 66 K. Those figures count as 650 °C the 2 that didn't grow below that, and the 7 that didn't decompose (1 with graphite)."], "members": [{"member": "Ir(C2H4)2(acac)", "note": "No temperature can be given in RPBE. With shared crowding, 448 K. The precursor's carbon has no sink in the model's main runs, so any that stays shuts the face, and limits the growth by assumption. A lack of deposition by the precursor alone, or a window's upper end, is therefore no sign that it's stable. In the other limit, if its carbon can also become graphite with no barrier, which may be too easy, the precursor alone first goes on depositing at 150 °C in rev-vdW-DF2. Only bare C atoms and chains become graphite, so any other fragments can jam the face, and delay that by over 100 K.", "rev-vdW-DF2": 423.0, "r²SCAN+rVV10": 473.0, "optB88-vdW": 423.0}, {"member": "Ir(Me-amd)(CO)2", "note": "With shared crowding, 398 K. The precursor's carbon has no sink in the model's main runs, so any that stays shuts the face, and limits the growth by assumption. A lack of deposition by the precursor alone, or a window's upper end, is therefore no sign that it's stable. In the other limit, if its carbon can also become graphite with no barrier, which may be too easy, the precursor alone first goes on depositing at 175 °C in rev-vdW-DF2. Only bare C atoms and chains become graphite, so any other fragments can jam the face, and delay that by over 100 K.", "rev-vdW-DF2": 448.0, "r²SCAN+rVV10": 498.0, "optB88-vdW": 448.0, "RPBE": 473.0}, {"member": "Ir(acac)(CO)2", "note": "The precursor's carbon has no sink in the model's main runs, so any that stays shuts the face, and limits the growth by assumption. A lack of deposition by the precursor alone, or a window's upper end, is therefore no sign that it's stable. In the other limit, if its carbon can also become graphite with no barrier, which may be too easy, the precursor alone first goes on depositing at 175 °C in rev-vdW-DF2. Only bare C atoms and chains become graphite, so any other fragments can jam the face, and delay that by over 100 K.", "rev-vdW-DF2": 448.0, "r²SCAN+rVV10": 473.0, "optB88-vdW": 448.0, "RPBE": 523.0}, {"member": "Ir(acac)3", "note": "No temperature can be given in RPBE. The precursor's carbon has no sink in the model's main runs, so any that stays shuts the face, and limits the growth by assumption. A lack of deposition by the precursor alone, or a window's upper end, is therefore no sign that it's stable. In the other limit, if its carbon can also become graphite with no barrier, which may be too easy, the precursor alone first goes on depositing at 225 °C in rev-vdW-DF2. Only bare C atoms and chains become graphite, so any other fragments can jam the face, and delay that by over 100 K.", "rev-vdW-DF2": 498.0, "r²SCAN+rVV10": 548.0, "optB88-vdW": 498.0}, {"member": "Ir(hfac)(CO)2", "note": "No temperature can be given in rev-vdW-DF2, r²SCAN+rVV10, optB88-vdW and RPBE. The precursor's carbon has no sink in the model's main runs, so any that stays shuts the face, and limits the growth by assumption. A lack of deposition by the precursor alone, or a window's upper end, is therefore no sign that it's stable. In the other limit, if its carbon can also become graphite with no barrier, which may be too easy, the precursor alone still stops up to 650 °C in rev-vdW-DF2. Other residues, or fragments that don't reach bare C, can still shut the face, so that is no sign of stability either."}, {"member": "IrCl(CO)3", "note": "The precursor's carbon has no sink in the model's main runs, so any that stays shuts the face, and limits the growth by assumption. A lack of deposition by the precursor alone, or a window's upper end, is therefore no sign that it's stable. In the other limit, if its carbon can also become graphite with no barrier, which may be too easy, the precursor alone first goes on depositing at 200 °C in rev-vdW-DF2. Only bare C atoms and chains become graphite, so any other fragments can jam the face, and delay that by over 100 K. IrCl3 (which is assumed to be as volatile as IrI3) leaves as fast as its vapour pressure in the model allows at 525 to 600 °C in rev-vdW-DF2; 575 to 650 °C in r²SCAN+rVV10; 550 to 650 °C in optB88-vdW. That rate is an upper bound, and the pressure can be several powers of ten off, so any etching, onset or end of growth there is unsure.", "rev-vdW-DF2": 473.0, "r²SCAN+rVV10": 523.0, "optB88-vdW": 498.0, "RPBE": 498.0}], "agreement": {"all methods but RPBE": {"on_each_member's_sign": {"agree": 5, "disagree": 0}, "on_each_pair's_order": {"agree": 4, "disagree": 0, "too_close_to_tell": 6}}, "all methods": {"on_each_member's_sign": {"agree": 5, "disagree": 0}, "on_each_pair's_order": {"agree": 4, "disagree": 0, "too_close_to_tell": 6}}, "r²SCAN+rVV10 against rev-vdW-DF2": {"on_each_member's_sign": {"agree": 5, "disagree": 0}, "on_each_pair's_order": {"agree": 4, "disagree": 0, "too_close_to_tell": 6}, "mean_difference": 45.0, "mean_absolute_difference_as_percent_of_the_mean_size": 9.8, "mean_absolute_difference_in_changes_between_members_as_percent_of_their_mean_size": 28.6}, "optB88-vdW against rev-vdW-DF2": {"on_each_member's_sign": {"agree": 5, "disagree": 0}, "on_each_pair's_order": {"agree": 4, "disagree": 0, "too_close_to_tell": 6}, "mean_difference": 5.0, "mean_absolute_difference_as_percent_of_the_mean_size": 1.1, "mean_absolute_difference_in_changes_between_members_as_percent_of_their_mean_size": 28.6}, "RPBE against rev-vdW-DF2": {"on_each_member's_sign": {"agree": 3, "disagree": 0}, "on_each_pair's_order": {"agree": 0, "disagree": 0, "too_close_to_tell": 3}, "mean_difference": 41.7, "mean_absolute_difference_as_percent_of_the_mean_size": 9.1, "mean_absolute_difference_in_changes_between_members_as_percent_of_their_mean_size": null}}}, {"quantity": "the width of the film's window of self-limited growth up to 400 °C, in K (25 for each temperature in it)", "methods_and_checks": ["Our own mean-field simulations of thermal ALD on one face of the film, every 25 °C from 50 to 650 °C, with rate constants from plane-wave DFT: rev-vdW-DF2's structures and vibrations, and each functional's single points. Doses are 10 Pa of the precursor for 2 s and 100 Pa of each co-reactant for 10 s. optB88-vdW is close kin to rev-vdW-DF2, and RPBE has no dispersion, which can give a molecule a false barrier to landing. The model has only the film's own surface and buries free carbon only where a quantity says so, so it can miss the decomposition that ends a real window. It assumes that by-products never return, so that an uphill cycle can run, that a dose of Si or B limits itself, and that just one layer of a compound film can react in a cycle, and mixes freely. It also assumes that H and a co-reactant's own species don't crowd the precursor's, though in DFT's layers they do. Many windows rest on that, so a note gives rev-vdW-DF2's value with shared crowding where it differs. Each cycle has its own list of steps, whose choice can change a carbon-bearing precursor's growth hundreds of times, and decide whether there is any. A full layer can jam, since a step's products need their whole size in it, which can give a false lack of growth. Growth can be very sensitive to those sizes: making one residue 7% smaller cut one cycle's a hundredfold, and giving fragments that differ only in H their own sizes, in place of one, moved some onsets by over 200 K, in several functionals alike. Growth counts as the film's where it's near its composition, the precursor doesn't go on depositing with its residues, and no one foreign solid stays favoured, with over one atom a nm² of its foreign elements on the face, through all the doses (in unlimited growth, the precursor's) of the last cycle, or of most of the last ones where they swing. One usually is after some dose, so a real film may be impure. Growth doesn't count as self-limited where a longer dose of the precursor, or of a co-reactant with Al or Zn, was found to raise the deposit steeply, to several layers. All four functionals put every checked deposition from a halide, a carbonyl or RuO4 too far uphill, by about half of its enthalpy's mean size, so a lack of growth, or etching, may be false even where they agree. This model missed our pass mark against published processes (70% of each outcome right, and temperatures within 50 K, better than guessing their median and 75% in order). So did an earlier version, whose cases guided its changes. It ran at its own doses, on flat faces, and is fitted to no case, but wasn't built blind to any. Growth counted, self-limited or not, at any temperature that the paper tried, unless one foreign solid stayed favoured. The figures are rev-vdW-DF2's. Its new cases are too few for a pass. Of 6 processes that grew the metal, it grew it in 3, but all of those are just old cases with one more dose. In 6 that grew an oxide or a nitride, it grew no metal, but nothing else either. For 7 precursors, its temperatures of decomposition were a mean 219 K from the published ones (42% of the absolute temperature; +162 K with its sign), or 120 K (23%; +40 K) if their carbon can become graphite, against 85 K for guessing their median. Many of the published ones are only upper bounds, and one is disputed. On the old cases, which are no test of the changes, it grew the metal in 19 of the 24 that did (RPBE in 4, and rev-vdW-DF2 in 2 if every adsorbate crowds every other), and wrongly in 3 of the 11 that didn't. It was off by 78 K (16%; +58 K) in 18 lowest reported temperatures of growth, against 47 K for guessing, and by 267 K (50%; +255 K) in 8 of decomposition, or 126 K (24%; +37 K) with graphite, against 86 K. Temperatures outside 50 to 650 °C count as those ends, and without graphite 9 of the 15 precursors didn't decompose below 650 °C. Most of the processes that grew the metal burn the ligands of Ru, Rh or Ir, and none confirms the model's growth from a chloride, or of a silicide or an aluminide. The model also missed our pass mark on published processes for Co, Cu, Ni, Pt, W and four nitrides, with no silicide or aluminide among them. They were listed beforehand, but the model was then changed after runs on closely related cycles, and a few weren't calculated. In rev-vdW-DF2 it grew the metal in 13 of 15 that did (7 if every adsorbate crowds every other, and 4 in RPBE), though two of those were only a Cu precursor's own decomposition. The count stayed at 13 until more of nitrogen's steps were added, which made it 14, but that came after these results had been seen, so the gain is no test. It grew the metal in just 2 of 12 more that had been set aside as poorer tests. It grew a conducting nitride in 2 of 10 that did, and only from 450 °C. Of 28 that gave an oxide, another nitride or nothing, it wrongly grew the conductor in 11 (4 with that crowding), and nothing in 14. With O₂ or O₃ as the only co-reactant, all 12 processes of Co, Cu, Ni and W really gave oxides, but it gave the metal in 7. It was off by a mean 122 K (23% of the absolute temperature; +89 K with its sign) in 11 lowest reported temperatures of growth, most of all on the nitrides, against 79 K for guessing their median. In 11 temperatures of decomposition, many only bounds and none on Cu or Ni, it was off by 264 K (51%; +264 K), or 135 K (26%; +84 K) with graphite, against 66 K. Those figures count as 650 °C the 2 that didn't grow below that, and the 7 that didn't decompose (1 with graphite)."], "members": [{"member": "Ir(C2H4)2(acac)", "note": "The precursor's carbon has no sink in the model's main runs, so any that stays shuts the face, and limits the growth by assumption. A lack of deposition by the precursor alone, or a window's upper end, is therefore no sign that it's stable. In the other limit, if its carbon can also become graphite with no barrier, which may be too easy, the precursor alone first goes on depositing at 150 °C in rev-vdW-DF2. Only bare C atoms and chains become graphite, so any other fragments can jam the face, and delay that by over 100 K. Zn leaves as fast as its vapour pressure in the model allows at 200 to 650 °C in r²SCAN+rVV10. That rate is an upper bound, and the pressure can be several powers of ten off, so any etching, onset or end of growth there is unsure.", "rev-vdW-DF2": 0.0, "r²SCAN+rVV10": 0.0, "optB88-vdW": 0.0, "RPBE": 0.0}, {"member": "Ir(Me-amd)(CO)2", "note": "The precursor's carbon has no sink in the model's main runs, so any that stays shuts the face, and limits the growth by assumption. A lack of deposition by the precursor alone, or a window's upper end, is therefore no sign that it's stable. In the other limit, if its carbon can also become graphite with no barrier, which may be too easy, the precursor alone first goes on depositing at 175 °C in rev-vdW-DF2. Only bare C atoms and chains become graphite, so any other fragments can jam the face, and delay that by over 100 K. Zn leaves as fast as its vapour pressure in the model allows at 50 °C in rev-vdW-DF2; 200 to 650 °C in r²SCAN+rVV10. That rate is an upper bound, and the pressure can be several powers of ten off, so any etching, onset or end of growth there is unsure.", "rev-vdW-DF2": 0.0, "r²SCAN+rVV10": 0.0, "optB88-vdW": 0.0, "RPBE": 0.0}, {"member": "Ir(acac)(CO)2", "note": "The precursor's carbon has no sink in the model's main runs, so any that stays shuts the face, and limits the growth by assumption. A lack of deposition by the precursor alone, or a window's upper end, is therefore no sign that it's stable. In the other limit, if its carbon can also become graphite with no barrier, which may be too easy, the precursor alone first goes on depositing at 175 °C in rev-vdW-DF2. Only bare C atoms and chains become graphite, so any other fragments can jam the face, and delay that by over 100 K. Zn leaves as fast as its vapour pressure in the model allows at 50 °C in rev-vdW-DF2; 200 to 650 °C in r²SCAN+rVV10. That rate is an upper bound, and the pressure can be several powers of ten off, so any etching, onset or end of growth there is unsure.", "rev-vdW-DF2": 0.0, "r²SCAN+rVV10": 0.0, "optB88-vdW": 0.0, "RPBE": 0.0}, {"member": "Ir(acac)3", "note": "The precursor's carbon has no sink in the model's main runs, so any that stays shuts the face, and limits the growth by assumption. A lack of deposition by the precursor alone, or a window's upper end, is therefore no sign that it's stable. In the other limit, if its carbon can also become graphite with no barrier, which may be too easy, the precursor alone first goes on depositing at 225 °C in rev-vdW-DF2. Only bare C atoms and chains become graphite, so any other fragments can jam the face, and delay that by over 100 K. Zn leaves as fast as its vapour pressure in the model allows at 200 to 650 °C in r²SCAN+rVV10. That rate is an upper bound, and the pressure can be several powers of ten off, so any etching, onset or end of growth there is unsure.", "rev-vdW-DF2": 0.0, "r²SCAN+rVV10": 0.0, "optB88-vdW": 0.0, "RPBE": 0.0}, {"member": "Ir(hfac)(CO)2", "note": "The precursor's carbon has no sink in the model's main runs, so any that stays shuts the face, and limits the growth by assumption. A lack of deposition by the precursor alone, or a window's upper end, is therefore no sign that it's stable. In the other limit, if its carbon can also become graphite with no barrier, which may be too easy, the precursor alone still stops up to 650 °C in rev-vdW-DF2. Other residues, or fragments that don't reach bare C, can still shut the face, so that is no sign of stability either. Zn leaves as fast as its vapour pressure in the model allows at 50 °C in rev-vdW-DF2; 200 to 650 °C in r²SCAN+rVV10. That rate is an upper bound, and the pressure can be several powers of ten off, so any etching, onset or end of growth there is unsure.", "rev-vdW-DF2": 0.0, "r²SCAN+rVV10": 0.0, "optB88-vdW": 0.0, "RPBE": 0.0}, {"member": "IrCl(CO)3", "note": "The precursor's carbon has no sink in the model's main runs, so any that stays shuts the face, and limits the growth by assumption. A lack of deposition by the precursor alone, or a window's upper end, is therefore no sign that it's stable. In the other limit, if its carbon can also become graphite with no barrier, which may be too easy, the precursor alone first goes on depositing at 200 °C in rev-vdW-DF2. Only bare C atoms and chains become graphite, so any other fragments can jam the face, and delay that by over 100 K. IrCl3 (which is assumed to be as volatile as IrI3) or Zn or ZnCl2 leaves as fast as its vapour pressure in the model allows at 50 and 525 to 625 °C in rev-vdW-DF2; 175 to 650 °C in r²SCAN+rVV10; 550 to 650 °C in optB88-vdW. That rate is an upper bound, and the pressure can be several powers of ten off, so any etching, onset or end of growth there is unsure. At 200 to 225 °C in rev-vdW-DF2; 200 to 225 °C in optB88-vdW growth counts as unlimited only because it's over 30 atoms a nm². It may be saturated, since one layer of Zn can reduce about 45 of a monohalide. ", "rev-vdW-DF2": 0.0, "r²SCAN+rVV10": 0.0, "optB88-vdW": 0.0}, {"member": "IrCl3", "note": "With shared crowding, 0 K. At 225 °C rev-vdW-DF2 favours solid C after Zn(C2H5)2, by 1.12 eV an atom. The model keeps such atoms on top, for another dose to remove, so a real film may be less pure, or that solid. Zn or ZnCl2 leaves as fast as its vapour pressure in the model allows at 150 to 650 °C in r²SCAN+rVV10. That rate is an upper bound, and the pressure can be several powers of ten off, so any etching, onset or end of growth there is unsure. In rev-vdW-DF2, if it is as volatile as IrI3, IrCl3's dose is over 10,000 times its vapour pressure at 50 to 600 °C, so it would probably just condense there. The model doesn't let it, so any growth there may be false. Whether the film grows up to 400 °C in rev-vdW-DF2 is reversed if a metal atom can join or leave the film with one halogen, as at a kink.", "r²SCAN+rVV10": 0.0, "RPBE": 0.0}, {"member": "IrF6", "note": "Zn or ZnF2 leaves as fast as its vapour pressure in the model allows at 275 to 350 °C in rev-vdW-DF2; 200 and 425 to 650 °C in r²SCAN+rVV10; 300 to 350 °C in optB88-vdW. That rate is an upper bound, and the pressure can be several powers of ten off, so any etching, onset or end of growth there is unsure. Up to 400 °C the film is etched as IrF4 in only some functionals (375 to 400 °C in RPBE), so that may be their error.", "rev-vdW-DF2": 0.0, "r²SCAN+rVV10": 0.0, "optB88-vdW": 0.0, "RPBE": 0.0}]}]}